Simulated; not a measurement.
{"material": "amorphous Si₅₇Sc₂₄La₁₉ oxynitride with 27% N", "family": "silicate, aluminate and oxynitride glasses", "design": {"Al": 0, "Mg": 0, "Sr": 0, "La": 19, "Y": 0, "Sc": 24, "Ta": 0, "Ti": 0, "nitrogen": 27}, "nominal_atomic_percent": {"Si": 22.16, "Sc": 9.33, "La": 7.38, "O": 44.62, "N": 16.5}, "method": "One small cell of this glass, which a learned potential quenched from the melt. r²SCAN in the DFT code relaxed the atoms without spin, in a cell whose volume the potential had set, and HSE06 was run on the result. A gap lies between a cell's highest filled and lowest empty levels at Γ, so tail and defect states count. The formation energy is from the elements' crystals and O₂ and N₂ molecules, with no correction. The quench is many orders of magnitude faster than any real melt's, and the glass has no hydrogen or pores, so a deposited film may be denser or lighter. This composition may crystallise, unmix or lose nitrogen when it is really melted.", "check_against_measurements": "None of these values has been checked against measurements.", "atoms_in_the_cell": {"La": 6, "N": 13, "O": 36, "Sc": 7, "Si": 18}, "shows_crystalline_order": false, "formation_energy_ev_per_atom": -2.721, "r2scan_gap_ev": 3.439, "hse06_gap_ev": 4.596, "relaxation": {"converged": true, "steps": 7, "energy_change_ev": -0.154, "largest_force_left_ev_per_angstrom": 0.055}, "structure_from_the_learned_potential": {"cubic_cell_side_angstrom": 10.212, "positions_angstrom": {"La": [[7.5, 6.629, 9.443], [0.213, 1.401, 2.457], [2.906, 2.683, 9.096], [3.456, 3.534, 2.988], [1.14, 9.749, 5.591], [4.017, 7.253, 4.079]], "N": [[5.242, 1.085, 2.793], [8.934, 7.654, 2.271], [9.916, 8.422, 9.858], [0.435, 4.761, 5.962], [0.509, 7.199, 4.689], [9.898, 5.805, 0.151], [7.436, 2.223, 1.159], [2.568, 7.658, 9.302], [7.141, 2.755, 8.588], [1.208, 7.332, 1.894], [8.506, 0.631, 9.218], [5.085, 6.21, 9.501], [6.415, 3.609, 6.1]], "O": [[6.492, 9.677, 6.254], [4.738, 1.762, 7.571], [1.069, 2.83, 7.571], [2.583, 1.278, 2.529], [8.993, 8.873, 5.645], [6.912, 8.507, 3.905], [7.849, 0.763, 4.455], [0.807, 9.653, 8.108], [4.295, 3.688, 0.545], [6.595, 4.896, 1.176], [4.304, 2.577, 5.104], [0.722, 0.789, 0.269], [6.817, 3.515, 3.485], [3.341, 9.67, 4.332], [7.807, 5.663, 4.88], [3.907, 9.049, 1.899], [0.374, 9.533, 3.415], [4.874, 7.447, 6.465], [5.748, 8.856, 8.577], [9.534, 3.255, 9.965], [0.752, 1.956, 4.974], [1.328, 3.905, 1.41], [2.596, 6.557, 6.107], [5.191, 5.313, 4.237], [8.914, 2.779, 6.407], [0.311, 6.971, 7.687], [7.427, 7.399, 7.253], [7.522, 9.992, 1.837], [8.426, 4.995, 7.726], [8.993, 4.085, 2.17], [3.95, 4.188, 7.363], [5.526, 0.507, 0.105], [2.154, 4.932, 9.057], [6.391, 7.763, 1.236], [4.014, 5.891, 1.722], [2.364, 5.259, 3.947]], "Sc": [[2.234, 6.081, 0.614], [9.055, 6.696, 6.037], [0.339, 4.904, 8.167], [6.345, 0.722, 8.459], [6.144, 1.75, 4.519], [4.584, 8.318, 0.097], [3.593, 6.197, 7.883]], "Si": [[0.308, 3.048, 6.114], [10.012, 7.337, 0.949], [5.008, 5.162, 0.602], [7.664, 9.499, 5.038], [1.019, 8.057, 8.716], [4.798, 3.086, 6.585], [3.744, 0.149, 2.87], [7.41, 3.707, 1.957], [10.002, 10.126, 9.476], [7.417, 8.427, 2.301], [7.748, 3.557, 7.255], [8.226, 2.216, 9.756], [10.051, 4.319, 0.926], [6.328, 0.875, 1.47], [6.078, 8.265, 7.093], [1.463, 5.845, 5.165], [0.245, 7.89, 3.183], [6.573, 4.698, 4.731]]}}, "structure_relaxed_by_dft": {"cubic_cell_side_angstrom": 10.212, "positions_angstrom": {"La": [[7.515, 6.55, 9.408], [0.24, 1.379, 2.432], [2.85, 2.727, 9.117], [3.47, 3.554, 3.01], [1.123, 9.722, 5.606], [3.989, 7.248, 4.062]], "N": [[5.255, 1.078, 2.792], [8.945, 7.678, 2.265], [9.917, 8.416, 9.87], [0.446, 4.743, 5.952], [0.516, 7.202, 4.696], [9.943, 5.802, 0.146], [7.421, 2.243, 1.157], [2.567, 7.635, 9.273], [7.146, 2.796, 8.619], [1.219, 7.316, 1.918], [8.496, 0.641, 9.216], [5.13, 6.183, 9.473], [6.399, 3.64, 6.132]], "O": [[6.469, 9.655, 6.212], [4.752, 1.766, 7.595], [1.012, 2.843, 7.6], [2.602, 1.285, 2.525], [8.96, 8.84, 5.638], [6.902, 8.515, 3.864], [7.846, 0.759, 4.453], [0.798, 9.652, 8.115], [4.3, 3.697, 0.576], [6.581, 4.901, 1.218], [4.319, 2.544, 5.118], [0.709, 0.777, 0.259], [6.85, 3.52, 3.518], [3.339, 9.66, 4.322], [7.779, 5.696, 4.879], [3.932, 9.063, 1.881], [0.386, 9.538, 3.408], [4.882, 7.427, 6.45], [5.696, 8.889, 8.546], [9.543, 3.244, 9.995], [0.763, 1.933, 5.003], [1.323, 3.872, 1.426], [2.6, 6.565, 6.088], [5.155, 5.256, 4.232], [8.894, 2.763, 6.402], [0.306, 6.974, 7.687], [7.423, 7.418, 7.266], [7.555, 10.006, 1.829], [8.448, 4.995, 7.702], [8.988, 4.123, 2.173], [3.901, 4.17, 7.347], [5.551, 0.471, 0.126], [2.152, 4.937, 9.067], [6.424, 7.789, 1.192], [4.023, 5.957, 1.682], [2.341, 5.27, 3.92]], "Sc": [[2.241, 6.098, 0.611], [9.042, 6.69, 6.052], [0.357, 4.911, 8.163], [6.321, 0.731, 8.488], [6.156, 1.761, 4.492], [4.654, 8.321, 0.127], [3.616, 6.203, 7.845]], "Si": [[0.287, 3.034, 6.116], [10.019, 7.328, 0.957], [5.018, 5.168, 0.598], [7.645, 9.485, 5.015], [1.011, 8.052, 8.72], [4.79, 3.08, 6.595], [3.744, 0.143, 2.871], [7.415, 3.716, 1.981], [9.979, 10.114, 9.48], [7.431, 8.442, 2.279], [7.744, 3.559, 7.258], [8.234, 2.227, 9.762], [10.058, 4.32, 0.939], [6.361, 0.882, 1.483], [6.065, 8.27, 7.083], [1.456, 5.84, 5.16], [0.241, 7.892, 3.194], [6.558, 4.712, 4.755]]}}, "run_times": ["a learned potential's quench at 7 K/ps in LAMMPS, 4 melts to a run, 4 runs (399 to 401 atoms): 4,302 to 4,698 s each on 4 vCPUs (AMD EPYC).", "a learned potential's quench of 6 small cells in LAMMPS (80 atoms): 259 s on 4 vCPUs (AMD EPYC).", "r²SCAN relaxation, 6 runs (80 to 82 atoms): 36 to 110 s each on 16 vCPUs (AMD EPYC, Intel Xeon).", "r²SCAN single point, 6 runs (80 to 82 atoms): 6 to 15 s each on 16 vCPUs (AMD EPYC, Intel Xeon).", "HSE06 single point, 6 runs (80 to 82 atoms): 20 to 42 s each on 16 vCPUs (AMD EPYC, Intel Xeon)."]}